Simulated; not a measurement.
{"formula": "BaIn11", "space_group": "I4_1/amd", "property": "orbital make-up of the electronic states", "method": {"name": "r²SCAN, with Löwdin's projections of the states", "program": "our DFT code", "known_error": "In our tests on 61 crystals, our DFT code and VASP agreed within 0.05 eV on a centre and 1 point on a share nine times in ten, but another choice of orbitals often changes a share by 10 to 60% of itself, and typically moves a centre by 0.1 eV, or by 0.3 for an early metal's d and 0.7 for a metal's p."}, "notes": ["Our DFT code projects the states on free atoms' orbitals, made orthogonal by Löwdin's method, and our own script averages over energy, so counts and shares are approximate.", "A shell's centre is the mean energy of the middle 80% of its filled states, over all its element's atoms, and its marks are the means around their 10% and 90% points. Its count includes its share of the bonds, so a formally empty shell has one too.", "Energies are from the Fermi level, and states are counted down to −17 eV. A shell may have gaps between its marks, so its centre is a mean and needn't be a level. Weight in a distant band can pull a mark far out, and the centre too.", "Densities of states are of both spins, and are converged to about 5%, except beside narrow peaks and in dips. Those at the Fermi level are averaged over about 0.1 eV, so beside a steep edge they take in its tail.", "The rest of the states lies in shells that aren't named, such as most elements' outer s, or in no orbital, as between the atoms. Most metals' empty p shells aren't projected on, so their neighbours' counts and shares take in part of that weight.", "The empty d shell of Ba is projected on for the shares, and not for the counts.", "The d shell of Ba is wide enough to take in part of the neighbours' states, so its weight at the Fermi level can be too high.", "These states are calculated without spin–orbit coupling, which would split Ba 5p and In 5p."], "values": {"filled_shells": {"Ba 5p": {"electrons_per_atom": 6.0, "centre_eV": -14.6, "lower_mark_eV": -14.7, "upper_mark_eV": -14.6}, "In 5s": {"electrons_per_atom": 1.3, "centre_eV": -4.91, "lower_mark_eV": -8.5, "upper_mark_eV": -1.1}, "In 5p": {"electrons_per_atom": 1.9, "centre_eV": -3.34, "lower_mark_eV": -7.6, "upper_mark_eV": -0.6}}, "states_at_the_fermi_level_per_eV_per_atom": 0.44, "mean_states_per_eV_per_atom_in_ranges_from_the_fermi_level": {"−1.5 to 0 eV": 0.43, "−0.3 to 0 eV": 0.48, "0 to 0.3 eV": 0.45, "0 to 1.5 eV": 0.49}, "shares_at_the_fermi_level_percent": {"In 5p": 61, "In 5s": 27, "Ba 5d": 9, "the rest": 3}, "states_at_the_fermi_level_per_eV_per_atom_of_its_element": {"Ba 5d": 0.46, "In 5s": 0.13, "In 5p": 0.29}}, "structure": {"origin_choice": 2, "cell": {"a": 12.22, "c": 9.19}, "sites": [["Ba", "4a", 0, 0.75, 0.125], ["In", "4b", 0, 0.25, 0.375], ["In", "8d", 0, 0, 0.5], ["In", "32i", 0.1228, 0.048, 0.1606]], "relaxed_in": "r²SCAN", "starting_structure": "a guess, made by putting other elements into a known structure and scaling its cell"}, "ground_state": {"method": "r²SCAN", "program": "our DFT code", "energy_above_hull_meV_per_atom": 63, "magnetic_order": "none"}, "notes_on_the_results": {"notes": ["Within 1.5 eV of the Fermi level the density of states, per eV and atom and averaged over about 0.1 eV, is highest (0.59) at the upper end of that range. Within 1.5 eV of the Fermi level it is lowest (0.38) at −1.40 eV."]}, "run_times": {"this_property": ["Our DFT code, r²SCAN single point with density of states, 2 runs (24 atoms, 5×5×5 k-mesh, 9×9×9 k-mesh for the density of states): 2.2 to 2.4 min each on 16 vCPUs (Intel Xeon).", "Of these, the runs added for the analysis of the shells (methods run: r²SCAN) used 38 vCPU-minutes.", "Of these, the runs added for the analysis of the Fermi level (methods run: r²SCAN) used 35 vCPU-minutes.", "A calculation may also rest on runs that weren't added for it."]}}